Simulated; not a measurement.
{"formula": "Sc2Ir3Al9", "space_group": "Cmcm", "property": "orbital make-up of the electronic states", "method": {"name": "r²SCAN, with Löwdin's projections of the states", "program": "our DFT code", "known_error": "In our tests on 61 crystals, our DFT code and VASP agreed within 0.05 eV on a centre and 1 point on a share nine times in ten, but another choice of orbitals often changes a share by 10 to 60% of itself, and typically moves a centre by 0.1 eV, or by 0.3 for an early metal's d and 0.7 for a metal's p."}, "notes": ["Our DFT code projects the states on free atoms' orbitals, made orthogonal by Löwdin's method, and our own script averages over energy, so counts and shares are approximate.", "A shell's centre is the mean energy of the middle 80% of its filled states, over all its element's atoms, and its marks are the means around their 10% and 90% points. Its count includes its share of the bonds, so a formally empty shell has one too.", "Energies are from the Fermi level, and states are counted down to −12 eV, or −17 for Sc 3d and Al 3p. A shell may have gaps between its marks, so its centre is a mean and needn't be a level. Weight in a distant band can pull a mark far out, and the centre too.", "Densities of states are of both spins, and are converged to about 5%, except beside narrow peaks and in dips. Those at the Fermi level are averaged over about 0.1 eV, so beside a steep edge they take in its tail.", "The rest of the states lies in shells that aren't named, such as most elements' outer s, or in no orbital, as between the atoms. Most metals' empty p shells aren't projected on, so their neighbours' counts and shares take in part of that weight.", "The d shell of Sc is wide enough to take in part of the neighbours' states, so its weight in the filled states and at the Fermi level can be too high.", "These states are calculated without spin–orbit coupling, which would split Ir 5d."], "values": {"filled_shells": {"Sc 3d": {"electrons_per_atom": 2.0, "centre_eV": -1.85, "lower_mark_eV": -5.4, "upper_mark_eV": -0.3}, "Ir 5d": {"electrons_per_atom": 8.2, "centre_eV": -3.37, "lower_mark_eV": -5.3, "upper_mark_eV": -1.5}, "Al 3p": {"electrons_per_atom": 2.2, "centre_eV": -3.76, "lower_mark_eV": -7.9, "upper_mark_eV": -0.7}}, "states_at_the_fermi_level_per_eV_per_atom": 0.33, "mean_states_per_eV_per_atom_in_ranges_from_the_fermi_level": {"−1.5 to 0 eV": 0.5, "−0.3 to 0 eV": 0.38, "0 to 0.3 eV": 0.26, "0 to 1.5 eV": 0.24}, "shares_at_the_fermi_level_percent": {"Al 3p": 40, "Sc 3d": 31, "Ir 5d": 17, "the rest": 12}, "states_at_the_fermi_level_per_eV_per_atom_of_its_element": {"Sc 3d": 0.72, "Ir 5d": 0.27, "Al 3p": 0.21}}, "structure": {"cell": {"a": 12.848, "b": 7.461, "c": 9.272}, "sites": [["Sc", "8g", 0.1616, 0.1665, 0.25], ["Ir", "4a", 0, 0, 0], ["Ir", "8e", 0.3277, 0, 0], ["Al", "4c", 0, 0.8745, 0.25], ["Al", "8f", 0, 0.3316, 0.0567], ["Al", "8g", 0.1063, 0.554, 0.25], ["Al", "16h", 0.168, 0.1669, 0.5758]], "relaxed_in": "r²SCAN", "starting_structure": "a guess, made by putting other elements into another crystal's structure, and relaxing or resizing it with learned potentials"}, "ground_state": {"method": "r²SCAN", "program": "our DFT code", "energy_above_hull_meV_per_atom": 0, "magnetic_order": "none"}, "notes_on_the_results": {"notes": ["Within 1.5 eV of the Fermi level the density of states, per eV and atom and averaged over about 0.1 eV, is highest (0.72) at +1.40 eV. Within 1.5 eV of the Fermi level it is lowest (0.039) at +0.95 eV."]}, "run_times": {"this_property": ["Our DFT code, r²SCAN single point with density of states (28 atoms, 144 k-points, 700-point k-mesh for the density of states): 58 s on 16 vCPUs (AMD EPYC)."]}}